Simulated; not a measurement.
{"property": "ideal tensile strength", "host": "PtSi", "host_structure": "MnP-type", "load": "tension along [0 0 1]", "series": ["Ideal strengths of MnP-type PtSi", "The ideal strength of MnP-type crystals in tension along [0 0 1]"], "definition": "The crystal is stretched along [0 0 1], which is z, with its atoms and the other five stresses relaxed. The x axis is along [1 0 0]. The ideal strength is the first peak of the true stress against the engineering strain, along a path that keeps the cell's periodicity and the symmetry that the load leaves. It is an upper bound for a crystal with no defects, and real ones usually fail far below it.", "method": "r²SCAN, PBEsol and RPBE each relaxed the crystal and followed its own path, in VASP 6.6.1 (a patched build), in a cell of 8 atoms with 768 k-points and Methfessel–Paxton smearing of 0.2 eV. All values are from plane waves to 600 eV and the PAW datasets Pt_sv_GW and Si. Stresses were corrected for the basis's Pulay stress. An optimiser of ours relaxed whatever the load's symmetry leaves free, until what was left should change the stress by about 1% or 0.02 GPa, though a point, even the peak, can be some 6% high where the crystal is about to give way. The highest point was then nudged, within that symmetry, and relaxed again more tightly. A fall of under 2% or 0.12 GPa isn't counted as a peak. The peak is the highest calculated point, so its strain can be off by half a step, and its stress can be about 2% low. The runs had no spin, and at the highest stress a start from parallel moments found no lower state. There is no spin–orbit coupling, zero-point motion or temperature.", "known_errors": "On the cases calculated so far, the main method missed its check against published measurements, most of them taken from abstracts or at second hand: the limit in tension should be at least the strength of the best whiskers, nanowires and sheets, and was 2.4 times that at the median of 31 axes. But it was over 10% below in 5, mostly fcc metals along [1 1 0], whose measurements are themselves doubtful. Over all, the order was right in 84% of the pairs whose measurements differ by over 30%. In a sample of cases, a finer k-mesh with less smearing moved most peaks by under 1%, but several metals' by up to 7%. Where a curve pauses, the mesh can also decide whether that pause counts as the first peak, and so change the value severalfold. Single points in a second code, our DFT code, on the same structures gave most peak stresses within 2%, and all over 1 GPa within 6%. A metal's first slope is less certain than its peak. ", "doubts": ["Some of these results are doubtful; see the notes after them."], "peak_stress_GPa": {"r2SCAN": 16.3, "PBEsol": 16.0, "RPBE": 14.2}, "agreement": "The methods span 2.1 GPa, or 14% of their mean size.", "strain_at_the_peak_percent": {"r2SCAN": 12.5, "PBEsol": 13.8, "RPBE": 13.8}, "how_the_path_ends": {"r2SCAN, PBEsol and RPBE": "The stress passes through a smooth peak."}, "earlier_instability": "Whether a distortion that the path forbids sets in earlier wasn't tested.", "unstrained_crystal": {"space_group": "Pnma (62)", "conventional_cell_to_which_the_indices_refer": {"r2SCAN": {"a_ang": 5.612, "b_ang": 3.61, "c_ang": 5.952}, "PBEsol": {"a_ang": 5.579, "b_ang": 3.609, "c_ang": 5.921}, "RPBE": {"a_ang": 5.686, "b_ang": 3.645, "c_ang": 6.021}}, "structure_r2SCAN": {"cell_ang": [[5.612, 0.0, 0.0], [0.0, 3.61, 0.0], [0.0, 0.0, 5.952]], "atoms_ang": ["Pt -0.038 0.903 1.154", "Pt 2.844 2.708 4.130", "Pt 5.650 2.708 4.797", "Pt 2.768 0.903 1.822", "Si 0.999 0.903 3.467", "Si 1.807 2.708 0.492", "Si 4.613 2.708 2.484", "Si 3.805 0.903 5.460"]}}, "path_r2SCAN": {"columns": ["strain_percent", "stress_GPa", "energy_meV_per_atom", "volume_change_percent", "strain_along_x_percent", "strain_along_y_percent", "the_Pt–Pt_bond_that_stretches_most_ang"], "rows": ["0.0 | 0.0 | 0.0 | 0.0 | 0.0 | 0.0 | 2.931", "1.0 | 2.07 | 1.0 | 0.3 | -0.2 | -0.4 | 2.947", "2.5 | 5.03 | 5.9 | 0.8 | -0.6 | -1.1 | 2.972", "5.0 | 9.51 | 22.7 | 1.7 | -1.1 | -2.0 | 3.016", "7.5 | 13.2 | 48.5 | 2.6 | -1.7 | -2.9 | 3.062", "10.0 | 15.6 | 80.6 | 3.4 | -2.3 | -3.7 | 3.113", "11.2 | 16.1 | 98.1 | 3.8 | -2.7 | -4.1 | 3.159", "12.5 | 16.3 | 116.0 | 4.2 | -3.2 | -4.4 | 3.209", "13.1 | 16.3 | 124.9 | 4.3 | -3.4 | -4.5 | 3.245"]}, "path_PBEsol_strain_percent_and_stress_GPa": "0.0 0.0; 1.0 1.92; 2.5 4.69; 5.0 8.91; 7.5 12.4; 10.0 14.8; 12.5 16.0; 13.8 16.0; 14.4 15.9; 15.0 15.1", "path_RPBE_strain_percent_and_stress_GPa": "0.0 0.0; 1.0 1.74; 2.5 4.26; 5.0 7.98; 7.5 11.0; 10.0 13.0; 12.5 14.2; 13.8 14.2; 14.4 14.2; 15.0 5.74", "at_the_highest_stress_r2SCAN": {"space_group": "Pnma (62)", "stresses_xx_yy_zz_yz_xz_xy_GPa_tension_positive": [-0.01, 0.0, 16.3, 0.0, 0.0, 0.0], "bonds_in_the_cell_with_their_lengths_unstrained_and_here_ang": ["4 Pt–Pt: 2.93 to 3.21", "4 Pt–Si: 2.54 to 2.71", "8 Pt–Si: 2.44 to 2.50", "4 Pt–Si: 2.42 to 2.45", "4 Si–Si: 2.87 to 2.88", "8 Pt–Si: 2.66 to 2.59", "4 Pt–Pt: 2.88 to 2.79"], "structure": {"cell_ang": [[5.434, 0.0, 0.0], [0.0, 3.451, 0.0], [0.0, 0.0, 6.696]], "atoms_ang": ["Pt -0.052 0.863 1.352", "Pt 2.769 2.589 4.700", "Pt 5.486 2.589 5.344", "Pt 2.665 0.863 1.996", "Si 1.044 0.863 3.831", "Si 1.674 2.589 0.483", "Si 4.391 2.589 2.864", "Si 3.761 0.863 6.212"]}}, "notes_on_the_results": {"doubts": ["In r²SCAN this structure is unstable, or nearly so, even with no load: its lowest phonon is 0.87i THz at Γ, and its stiffness's least eigenvalue 54 GPa. So the values are those of a crystal that may distort only as far as its cell and symmetry allow.", "The real crystal is stable. "]}, "run_times": ["r²SCAN relaxation of the crystal, in VASP (8 atoms): 4,678 s on 32 vCPUs (AMD EPYC).", "r²SCAN relaxations along the path, in VASP, 2 runs (8 atoms): 1,041 to 1,680 s each on 32 vCPUs (AMD EPYC, Intel Xeon).", "r²SCAN single point at the peak, and a trial of moments, in VASP (8 atoms): 240 s on 32 vCPUs (Intel Xeon).", "r²SCAN phonons and stiffness of the unstrained crystal, in VASP (32 atoms): 6,744 s on 32 vCPUs (AMD EPYC).", "PBEsol relaxation of the crystal, in VASP (8 atoms): 160 s on 32 vCPUs (AMD EPYC).", "PBEsol relaxations along the path, in VASP (8 atoms): 933 s on 32 vCPUs (AMD EPYC).", "RPBE relaxation of the crystal, in VASP (8 atoms): 227 s on 32 vCPUs (AMD EPYC).", "RPBE relaxations along the path, in VASP (8 atoms): 1,351 s on 32 vCPUs (AMD EPYC)."]}